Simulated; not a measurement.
{"material": "Fddd Sc₂S₃(001) on R-3m Cs₂O(0001)", "family": "junctions of semiconductors and insulators", "design": {"substrate": "Cs2O", "film": "Sc2S3", "fit": 1}, "method": "One abrupt interface between two stoichiometric slabs in vacuum, at 0 K, with the film strained to the substrate. Indices are on the axes of each space group's standard setting. Each crystal was relaxed beforehand in r²SCAN+rVV10 in VASP. The learned potential PET-MAD ranked its faces and endings, and with D3 chose the arrangement, and but for magnetic metals and some other magnets set the film's thinning and inner displacements and each slab's far face, which DFT holds as they are. r²SCAN+rVV10 in our DFT code (PAW, 480 eV, dipole correction) relaxed up to 6 Å on each side of the interface, and the same atoms of each slab alone, for up to three pairs of endings. The values are those of the pair with the highest work of separation less the cost of its two cuts, which is the potential's less what the bare slabs gain in DFT. Band edges are those of the unstrained bulk crystals in HSE06, plus any spin–orbit shift from r²SCAN in VASP, lined up by the atoms' potentials in each slab's middle, and followed to the interface along any field there.", "check_against_measurements": {"summary": "The valence offsets were compared with published measurements on 103 pairs, whatever face was measured, and the conduction offsets on 40, many of them derived from measured gaps. They were 0.91 and 0.93 eV off (root mean square). Half of the valence offsets were within 0.38 eV, but 19 missed by over 1 eV, and the worst by 3.9 eV. Sorted afterwards, those with a face that is said to be made neutral by a partly filled plane, or with a warning of a field, did no better than predicting no change, and those with a gap of over 6 eV were about 1.2 eV off. The work and the dipole are unchecked. About a fifth of the library was added after this comparison: most of its magnets, ordered alloys and semimetals, every crystal of over 24 atoms, and those with Pr, Nd or a noble gas.", "properties": {"valence offset": {"bar": "missed, with a mean error in a change of 0.92 eV, against a bar of 0.35 and 1.76 for predicting no change", "least_change_taken_as_resolved": "0.95 eV"}, "conduction offset": {"bar": "missed, with a mean error in a change of 0.70 eV, against a bar of 0.35 and 1.42 for predicting no change", "least_change_taken_as_resolved": "0.95 eV"}}}, "known_limit": "Our DFT code often warns that a k-mesh, which is shifted off Γ, lacks the crystal's symmetry. For 107 bulk crystals with that warning, the HSE06 gaps were within 0.1 eV of VASP's. Its effect on the slabs is untested.", "warnings": ["Nothing tests how far the two crystals would react in time, or whether this interface could be grown. Other faces, endings or oxygen contents can give very different values."], "caution": "Some of these results are doubtful; see the notes after them.", "substrate": {"formula": "Cs2O", "space_group": "R-3m", "lattice_lengths_A": [4.155, 4.155, 19.272], "face": "(0001)", "cells_in_the_ending": 1, "outer_planes_before_relaxing": "Cs, O at 1.5 Å", "on_the_relaxed_bare_face": "each element's outermost atom lies at a depth of 0.0 Å for Cs and 1.5 Å for O", "hse06_gap_eV": 2.27, "r2scan_rvv10_gap_without_spin_orbit_coupling_eV": 1.58, "spin_orbit_coupling_included": true, "bare_ionisation_energy_eV": 2.24, "bare_electron_affinity_eV": -0.03}, "film": {"formula": "Sc2S3", "space_group": "Fddd", "lattice_lengths_A": [7.385, 10.382, 22.053], "face": "(001)", "cells_in_the_ending": 1, "outer_planes_before_relaxing": "ScS₂, Sc₂S₂ at 1.8 Å", "on_the_relaxed_bare_face": "each element's outermost atom lies at a depth of 0.0 Å for S and 0.3 Å for Sc", "note": "The lattice lengths are the unstrained crystal's, and the bare levels the strained film's.", "hse06_gap_eV": 1.93, "r2scan_rvv10_gap_without_spin_orbit_coupling_eV": 1.31, "spin_orbit_coupling_included": false, "bare_ionisation_energy_eV": 5.97, "bare_electron_affinity_eV": 4.04}, "fit": "4 cells of Sc₂S₃(001) on 10 of Cs₂O(0001), with [100] along [10-10], in 149.5 Å² and 250 atoms; the film is strained by +0.0% and −2.6% in the plane and +0.9% along its normal", "values": {"valence_offset_eV": -1.2, "conduction_offset_eV": -1.54, "work_of_separation_J_per_m2": 0.4, "shortest_distance_across_A": 3.49, "interface_dipole_eV": 2.54, "alignment": "staggered (type II), with the lower conduction edge in Sc₂S₃ and the higher valence edge in Cs₂O"}, "standard_errors": {"valence_offset_eV": 0.2, "conduction_offset_eV": 0.2, "interface_dipole_eV": 0.2}, "definitions": {"valence_offset_eV": "The film's valence edge less the substrate's.", "conduction_offset_eV": "The film's conduction edge less the substrate's.", "work_of_separation_J_per_m2": "The energy to part the interface into two relaxed slabs, with the film still strained.", "shortest_distance_across_A": "The shortest distance between an atom of the substrate and one of the film.", "interface_dipole_eV": "How far joining raises the film's levels against the substrate's, from where a common vacuum level puts them.", "standard_errors": "Rough allowances for tied endings, a field in a slab, charge in r²SCAN's bands or a semimetal's gap on the k-mesh. They aren't statistical, and leave out the method's own error."}, "search": ["the learned potential PET-MAD, with D3's dispersion, relaxed 32 placings, and has a work of separation of 0.56 J/m² for this one", "Cs₂O ends, before relaxing and in one cell of its face, in Cs, O at 1.5 Å", "Sc₂S₃ ends, before relaxing and in one cell of its face, in ScS₂, Sc₂S₂ at 1.8 Å"], "other_endings": [], "bonding": "shortest distance across 3.49 Å (S–Cs, the film's atom first); contacts within 1.17 times their covalent radii and 0.7 Å of both atoms' shortest: S–Cs 10.7 per nm² at 3.49–3.91 Å, Sc–Cs 4.0 per nm² at 3.74–4.04 Å", "structure": {"cell_A": [[0.0, 7.196, 0.0], [-20.773, 0.0, 0.0], [0.0, 0.0, 53.76]], "symbols": "Cs O Cs Cs O Cs Cs O Cs Cs O Cs Cs O Cs Cs O Cs Cs O Cs Cs O Cs Cs O Cs Cs O Cs Cs O Cs Cs O Cs Cs O Cs Cs O Cs Cs O Cs Cs O Cs Cs O Cs Cs O Cs Cs O Cs Cs O Cs Cs O Cs Cs O Cs Cs O Cs Cs O Cs Cs O Cs Cs O Cs Cs O Cs Cs O Cs Cs O Cs Cs O Cs Sc S S Sc S S Sc S S Sc Sc S S Sc S S Sc S S Sc Sc S S Sc S S Sc S S Sc Sc S S Sc S S Sc S S Sc Sc S S Sc S S Sc S S Sc Sc S S Sc S S Sc S S Sc Sc S S Sc S S Sc S S Sc Sc S S Sc S S Sc S S Sc Sc S S Sc S S Sc S S Sc Sc S S Sc S S Sc S S Sc Sc S S Sc S S Sc S S Sc Sc S S Sc S S Sc S S Sc Sc S S Sc S S Sc S S Sc Sc S S Sc S S Sc S S Sc Sc S S Sc S S Sc S S Sc Sc S S Sc S S Sc S S Sc", "substrate_atoms": 90, "positions_from_the_learned_potential_A": [[-14.54, 3.6, 7.42], [-16.62, 2.41, 8.97], [-14.53, 1.2, 10.44], [-16.62, 2.4, 13.75], [-14.54, 1.2, 15.27], [-16.62, 0.0, 16.79], [-14.56, 1.31, 20.01], [-16.58, 7.12, 21.22], [-16.73, 2.35, 22.93], [-16.61, 0.0, 7.42], [-18.7, 6.01, 8.97], [-16.61, 4.8, 10.44], [-18.7, 6.0, 13.75], [-16.62, 4.8, 15.27], [-18.7, 3.6, 16.79], [-16.46, 4.73, 20.0], [-18.71, 3.66, 21.14], [-18.62, 5.87, 22.95], [-10.38, 3.6, 7.42], [-12.47, 2.41, 8.97], [-10.38, 1.2, 10.44], [-12.46, 2.4, 13.75], [-10.39, 1.2, 15.27], [-12.46, 0.0, 16.79], [-10.27, 1.11, 19.96], [-12.53, 7.15, 21.13], [-12.28, 2.3, 22.89], [-12.46, 0.0, 7.42], [-14.54, 6.01, 8.97], [-12.46, 4.8, 10.44], [-14.54, 6.0, 13.75], [-12.46, 4.8, 15.27], [-14.54, 3.6, 16.79], [-12.62, 4.71, 19.97], [-14.51, 3.66, 21.86], [-14.54, 6.18, 23.11], [-6.23, 3.6, 7.42], [-8.31, 2.41, 8.97], [-6.22, 1.2, 10.44], [-8.31, 2.4, 13.75], [-6.23, 1.2, 15.27], [-8.31, 0.0, 16.79], [-6.36, 1.19, 19.97], [-8.37, 0.04, 21.7], [-8.27, 2.55, 23.04], [-8.3, 0.0, 7.42], [-10.39, 6.01, 8.97], [-8.3, 4.8, 10.44], [-10.39, 6.0, 13.75], [-8.31, 4.8, 15.27], [-10.39, 3.6, 16.79], [-8.26, 4.91, 19.97], [-10.34, 3.62, 21.04], [-10.52, 5.86, 22.91], [-2.07, 3.6, 7.42], [-4.16, 2.41, 8.97], [-2.07, 1.2, 10.44], [-4.15, 2.4, 13.75], [-2.08, 1.2, 15.27], [-4.15, 0.0, 16.79], [-1.99, 1.22, 19.93], [-4.15, 0.13, 21.16], [-4.15, 2.3, 22.96], [-4.15, 0.0, 7.42], [-6.23, 6.01, 8.97], [-4.15, 4.8, 10.44], [-6.23, 6.0, 13.75], [-4.15, 4.8, 15.27], [-6.23, 3.6, 16.79], [-4.15, 4.77, 19.95], [-6.24, 3.54, 21.3], [-6.16, 6.03, 22.93], [-18.69, 3.6, 7.42], [-0.0, 2.41, 8.97], [-18.69, 1.2, 10.44], [-0.0, 2.4, 13.75], [-18.7, 1.2, 15.27], [-20.77, 0.0, 16.79], [-18.74, 1.15, 19.95], [-20.73, 0.01, 21.5], [-0.01, 2.51, 22.98], [-20.77, 0.0, 7.42], [-2.08, 6.01, 8.97], [-20.77, 4.8, 10.44], [-2.08, 6.0, 13.75], [-0.0, 4.8, 15.27], [-2.08, 3.6, 16.79], [-0.03, 4.86, 19.93], [-2.08, 3.57, 21.34], [-2.08, 6.06, 22.93], [-6.56, 5.92, 46.06], [-8.98, 5.92, 46.34], [-4.14, 5.9, 46.34], [-9.15, 4.12, 44.56], [-6.55, 4.09, 44.44], [-6.57, 0.54, 44.44], [-9.15, 0.52, 44.54], [-4.02, 5.94, 42.69], [-9.1, 5.89, 42.68], [-6.56, 5.91, 42.59], [-9.15, 4.11, 40.79], [-6.51, 0.48, 40.75], [-6.6, 4.15, 40.75], [-6.56, 2.31, 38.98], [-9.15, 5.89, 38.94], [-3.96, 5.94, 38.94], [-6.55, 5.91, 38.9], [-6.61, 4.08, 37.13], [-6.51, 0.55, 37.13], [-9.15, 4.11, 37.09], [-6.56, 2.32, 35.23], [-3.91, 5.95, 35.19], [-9.2, 5.88, 35.19], [-3.96, 4.11, 33.41], [-6.55, 0.54, 33.38], [-6.56, 4.09, 33.38], [-3.96, 0.51, 33.34], [-9.2, 5.94, 31.57], [-3.91, 5.88, 31.56], [-6.55, 2.31, 31.52], [-3.96, 4.11, 29.78], [-6.5, 4.09, 29.6], [-6.61, 0.53, 29.6], [-6.56, 5.91, 27.8], [-3.97, 5.96, 27.9], [-9.14, 5.87, 27.88], [-6.55, 2.31, 27.78], [-6.73, 0.51, 25.95], [-6.36, 4.11, 25.94], [-9.14, 0.51, 26.32], [-11.75, 2.32, 46.06], [-14.18, 2.32, 46.34], [-9.33, 2.31, 46.34], [-14.35, 0.52, 44.56], [-11.74, 0.49, 44.44], [-11.76, 4.14, 44.44], [-14.35, 4.12, 44.54], [-9.21, 2.34, 42.69], [-14.29, 2.29, 42.68], [-11.75, 2.31, 42.59], [-14.35, 0.52, 40.79], [-11.7, 4.08, 40.75], [-11.8, 0.55, 40.75], [-11.75, 5.91, 38.98], [-14.35, 2.29, 38.94], [-9.15, 2.34, 38.94], [-11.75, 2.31, 38.9], [-11.8, 0.48, 37.13], [-11.7, 4.15, 37.13], [-14.35, 0.52, 37.09], [-11.75, 5.91, 35.23], [-9.1, 2.35, 35.19], [-14.4, 2.28, 35.19], [-9.15, 0.51, 33.41], [-11.75, 4.14, 33.38], [-11.75, 0.49, 33.38], [-9.15, 4.11, 33.34], [-14.39, 2.35, 31.57], [-9.1, 2.28, 31.56], [-11.75, 5.91, 31.52], [-9.16, 0.52, 29.77], [-11.7, 0.49, 29.59], [-11.8, 4.14, 29.58], [-11.75, 2.32, 27.79], [-9.16, 2.36, 27.88], [-14.34, 2.28, 27.86], [-11.75, 5.91, 27.76], [-11.92, 4.11, 25.93], [-11.56, 0.52, 25.93], [-14.35, 4.11, 26.28], [-16.95, 5.92, 46.06], [-19.37, 5.92, 46.34], [-14.52, 5.9, 46.34], [-19.54, 4.12, 44.56], [-16.93, 4.09, 44.44], [-16.95, 0.54, 44.44], [-19.54, 0.52, 44.54], [-14.4, 5.94, 42.69], [-19.48, 5.89, 42.68], [-16.94, 5.91, 42.59], [-19.54, 4.11, 40.79], [-16.9, 0.48, 40.75], [-16.99, 4.15, 40.75], [-16.94, 2.31, 38.98], [-19.54, 5.89, 38.94], [-14.35, 5.94, 38.94], [-16.94, 5.91, 38.9], [-16.99, 4.08, 37.13], [-16.89, 0.55, 37.13], [-19.54, 4.11, 37.09], [-16.94, 2.32, 35.23], [-14.3, 5.95, 35.19], [-19.59, 5.88, 35.19], [-14.34, 4.11, 33.41], [-16.94, 0.54, 33.38], [-16.94, 4.09, 33.38], [-14.35, 0.51, 33.34], [-19.59, 5.94, 31.57], [-14.3, 5.88, 31.56], [-16.94, 2.31, 31.52], [-14.34, 4.11, 29.76], [-16.89, 4.09, 29.59], [-16.99, 0.55, 29.59], [-16.94, 5.91, 27.8], [-14.36, 5.95, 27.86], [-19.53, 5.86, 27.89], [-16.94, 2.32, 27.75], [-17.13, 0.5, 25.94], [-16.78, 4.14, 25.94], [-19.55, 0.51, 26.34], [-1.37, 2.32, 46.06], [-3.79, 2.32, 46.34], [-19.72, 2.31, 46.34], [-3.96, 0.52, 44.56], [-1.35, 0.49, 44.44], [-1.37, 4.14, 44.44], [-3.96, 4.12, 44.54], [-19.6, 2.34, 42.69], [-3.9, 2.29, 42.68], [-1.36, 2.31, 42.59], [-3.96, 0.52, 40.79], [-1.32, 4.08, 40.75], [-1.41, 0.55, 40.75], [-1.36, 5.91, 38.98], [-3.96, 2.29, 38.94], [-19.54, 2.34, 38.94], [-1.36, 2.31, 38.9], [-1.41, 0.48, 37.13], [-1.31, 4.15, 37.13], [-3.96, 0.52, 37.09], [-1.36, 5.91, 35.23], [-19.49, 2.35, 35.19], [-4.01, 2.28, 35.19], [-19.54, 0.51, 33.41], [-1.36, 4.14, 33.38], [-1.36, 0.49, 33.38], [-19.54, 4.11, 33.34], [-4.01, 2.35, 31.57], [-19.49, 2.28, 31.56], [-1.36, 5.91, 31.52], [-19.54, 0.51, 29.78], [-1.31, 0.48, 29.59], [-1.41, 4.14, 29.59], [-1.36, 2.31, 27.81], [-19.55, 2.36, 27.89], [-3.95, 2.26, 27.9], [-1.36, 5.91, 27.76], [-1.55, 4.09, 25.94], [-1.18, 0.53, 25.95], [-3.96, 4.1, 26.36]], "relaxed_positions_A": [[-14.54, 3.6, 7.42], [-16.62, 2.41, 8.97], [-14.53, 1.2, 10.44], [-16.62, 2.4, 13.75], [-14.54, 1.2, 15.27], [-16.62, 0.0, 16.79], [-14.55, 1.27, 20.09], [-16.59, 7.12, 21.37], [-16.75, 2.35, 22.99], [-16.61, 0.0, 7.42], [-18.7, 6.01, 8.97], [-16.61, 4.8, 10.44], [-18.7, 6.0, 13.75], [-16.62, 4.8, 15.27], [-18.7, 3.6, 16.79], [-16.49, 4.75, 20.06], [-18.72, 3.65, 21.3], [-18.65, 5.88, 23.03], [-10.38, 3.6, 7.42], [-12.47, 2.41, 8.97], [-10.38, 1.2, 10.44], [-12.46, 2.4, 13.75], [-10.39, 1.2, 15.27], [-12.46, 0.0, 16.79], [-10.3, 1.12, 20.03], [-12.5, 7.13, 21.31], [-12.29, 2.31, 22.97], [-12.46, 0.0, 7.42], [-14.54, 6.01, 8.97], [-12.46, 4.8, 10.44], [-14.54, 6.0, 13.75], [-12.46, 4.8, 15.27], [-14.54, 3.6, 16.79], [-12.59, 4.72, 20.05], [-14.52, 3.63, 21.86], [-14.57, 6.18, 23.17], [-6.23, 3.6, 7.42], [-8.31, 2.41, 8.97], [-6.22, 1.2, 10.44], [-8.31, 2.4, 13.75], [-6.23, 1.2, 15.27], [-8.31, 0.0, 16.79], [-6.31, 1.19, 20.03], [-8.34, 0.01, 21.67], [-8.24, 2.53, 23.1], [-8.3, 0.0, 7.42], [-10.39, 6.01, 8.97], [-8.3, 4.8, 10.44], [-10.39, 6.0, 13.75], [-8.31, 4.8, 15.27], [-10.39, 3.6, 16.79], [-8.27, 4.86, 20.03], [-10.34, 3.59, 21.25], [-10.5, 5.87, 23.0], [-2.07, 3.6, 7.42], [-4.16, 2.41, 8.97], [-2.07, 1.2, 10.44], [-4.15, 2.4, 13.75], [-2.08, 1.2, 15.27], [-4.15, 0.0, 16.79], [-2.02, 1.21, 20.0], [-4.15, 0.11, 21.34], [-4.15, 2.28, 23.07], [-4.15, 0.0, 7.42], [-6.23, 6.01, 8.97], [-4.15, 4.8, 10.44], [-6.23, 6.0, 13.75], [-4.15, 4.8, 15.27], [-6.23, 3.6, 16.79], [-4.14, 4.76, 20.05], [-6.23, 3.54, 21.44], [-6.17, 6.02, 23.0], [-18.69, 3.6, 7.42], [-0.0, 2.41, 8.97], [-18.69, 1.2, 10.44], [0.0, 2.4, 13.75], [-18.7, 1.2, 15.27], [-20.77, 0.0, 16.79], [-18.74, 1.15, 20.03], [-20.76, -0.01, 21.54], [-0.05, 2.49, 23.05], [-20.77, 0.0, 7.42], [-2.08, 6.01, 8.97], [-20.77, 4.8, 10.44], [-2.08, 6.0, 13.75], [0.0, 4.8, 15.27], [-2.08, 3.6, 16.79], [-0.03, 4.84, 20.0], [-2.08, 3.56, 21.47], [-2.08, 6.05, 23.01], [-6.56, 5.93, 46.09], [-8.98, 5.93, 46.37], [-4.14, 5.91, 46.37], [-9.15, 4.13, 44.6], [-6.55, 4.1, 44.48], [-6.57, 0.55, 44.47], [-9.15, 0.53, 44.58], [-4.02, 5.95, 42.72], [-9.1, 5.9, 42.72], [-6.56, 5.92, 42.62], [-9.15, 4.12, 40.83], [-6.51, 0.49, 40.79], [-6.6, 4.16, 40.79], [-6.56, 2.32, 39.01], [-9.15, 5.9, 38.97], [-3.96, 5.95, 38.98], [-6.55, 5.92, 38.94], [-6.61, 4.09, 37.16], [-6.51, 0.56, 37.16], [-9.15, 4.12, 37.12], [-6.56, 2.33, 35.26], [-3.91, 5.96, 35.22], [-9.2, 5.89, 35.22], [-3.96, 4.12, 33.45], [-6.55, 0.55, 33.41], [-6.56, 4.1, 33.41], [-3.96, 0.52, 33.37], [-9.2, 5.96, 31.6], [-3.91, 5.89, 31.6], [-6.55, 2.32, 31.56], [-3.96, 4.12, 29.79], [-6.51, 4.1, 29.65], [-6.6, 0.55, 29.65], [-6.55, 5.92, 27.84], [-3.97, 5.95, 27.9], [-9.14, 5.89, 27.9], [-6.56, 2.32, 27.81], [-6.72, 0.52, 26.0], [-6.39, 4.12, 26.0], [-9.15, 0.53, 26.32], [-11.75, 2.33, 46.09], [-14.18, 2.34, 46.37], [-9.33, 2.32, 46.37], [-14.35, 0.53, 44.6], [-11.74, 0.5, 44.48], [-11.76, 4.15, 44.47], [-14.35, 4.13, 44.58], [-9.21, 2.35, 42.72], [-14.29, 2.3, 42.72], [-11.75, 2.32, 42.62], [-14.35, 0.53, 40.83], [-11.7, 4.09, 40.79], [-11.8, 0.56, 40.79], [-11.75, 5.92, 39.01], [-14.35, 2.3, 38.97], [-9.15, 2.35, 38.98], [-11.75, 2.32, 38.94], [-11.8, 0.49, 37.16], [-11.7, 4.16, 37.16], [-14.35, 0.53, 37.12], [-11.75, 5.92, 35.26], [-9.1, 2.36, 35.22], [-14.4, 2.29, 35.22], [-9.15, 0.52, 33.45], [-11.75, 4.15, 33.41], [-11.75, 0.5, 33.41], [-9.15, 4.12, 33.37], [-14.39, 2.36, 31.6], [-9.1, 2.29, 31.6], [-11.75, 5.92, 31.56], [-9.15, 0.52, 29.79], [-11.7, 0.5, 29.64], [-11.79, 4.15, 29.64], [-11.75, 2.33, 27.84], [-9.16, 2.35, 27.91], [-14.34, 2.29, 27.89], [-11.75, 5.92, 27.81], [-11.91, 4.12, 25.99], [-11.58, 0.54, 25.99], [-14.35, 4.12, 26.3], [-16.94, 5.93, 46.09], [-19.37, 5.93, 46.37], [-14.52, 5.91, 46.37], [-19.54, 4.13, 44.6], [-16.93, 4.1, 44.48], [-16.95, 0.55, 44.47], [-19.54, 0.53, 44.58], [-14.4, 5.95, 42.72], [-19.48, 5.9, 42.72], [-16.94, 5.92, 42.62], [-19.54, 4.12, 40.83], [-16.9, 0.49, 40.79], [-16.99, 4.16, 40.79], [-16.94, 2.32, 39.01], [-19.54, 5.9, 38.97], [-14.35, 5.95, 38.98], [-16.94, 5.92, 38.94], [-16.99, 4.09, 37.16], [-16.89, 0.56, 37.16], [-19.54, 4.12, 37.12], [-16.94, 2.33, 35.26], [-14.3, 5.96, 35.22], [-19.59, 5.89, 35.22], [-14.34, 4.12, 33.45], [-16.94, 0.55, 33.41], [-16.94, 4.1, 33.41], [-14.35, 0.52, 33.37], [-19.59, 5.96, 31.6], [-14.3, 5.89, 31.6], [-16.94, 2.32, 31.56], [-14.34, 4.12, 29.79], [-16.89, 4.1, 29.65], [-16.99, 0.55, 29.64], [-16.94, 5.92, 27.85], [-14.35, 5.94, 27.89], [-19.53, 5.89, 27.91], [-16.94, 2.33, 27.8], [-17.11, 0.51, 26.0], [-16.78, 4.15, 26.0], [-19.53, 0.52, 26.33], [-1.36, 2.33, 46.09], [-3.79, 2.34, 46.37], [-19.72, 2.32, 46.37], [-3.96, 0.53, 44.6], [-1.35, 0.5, 44.48], [-1.37, 4.15, 44.47], [-3.96, 4.13, 44.58], [-19.6, 2.35, 42.72], [-3.9, 2.3, 42.72], [-1.36, 2.32, 42.62], [-3.96, 0.53, 40.83], [-1.32, 4.09, 40.79], [-1.41, 0.56, 40.79], [-1.36, 5.92, 39.01], [-3.96, 2.3, 38.97], [-19.54, 2.35, 38.98], [-1.36, 2.32, 38.94], [-1.41, 0.49, 37.16], [-1.31, 4.16, 37.16], [-3.96, 0.53, 37.12], [-1.36, 5.92, 35.26], [-19.49, 2.36, 35.22], [-4.01, 2.29, 35.22], [-19.54, 0.52, 33.45], [-1.36, 4.15, 33.41], [-1.36, 0.5, 33.41], [-19.54, 4.12, 33.37], [-4.01, 2.36, 31.6], [-19.49, 2.29, 31.6], [-1.36, 5.92, 31.56], [-19.54, 0.52, 29.79], [-1.32, 0.5, 29.64], [-1.41, 4.15, 29.65], [-1.36, 2.32, 27.85], [-19.55, 2.36, 27.91], [-3.95, 2.29, 27.91], [-1.36, 5.92, 27.8], [-1.53, 4.1, 25.99], [-1.19, 0.54, 26.0], [-3.96, 4.11, 26.32]], "largest_force_eV_per_A": 0.025}, "notes_on_the_results": {"warnings": ["The slab of Cs₂O carries a field, by which its levels are put 0.14 eV higher at the interface than in its middle. The values are less sure for that.", "Alone, the slab of Cs₂O has states deep in its gap, as a face that isn't fully reconstructed does. Its bare levels, the dipole and the work may therefore be far from a real surface's, and so may the line-up where the crystals hardly bond.", "In r²SCAN's narrower gaps the two crystals' bands overlap, so charge that passes between them may make the offsets too small."]}, "run_times": ["structure search with the learned potential PET-MAD and D3 (250 atoms): 380 s on 16 vCPUs (AMD EPYC).", "r²SCAN+rVV10 potentials and edges of a bulk crystal in our DFT code, 2 runs (3 to 20 atoms): 3 to 6 s each on 16 vCPUs (AMD EPYC).", "HSE06 band edges of a bulk crystal in our DFT code (3 atoms): 13 s on 16 vCPUs (Intel Xeon).", "HSE06 band edges of a bulk crystal in our DFT code (20 atoms): 10 s on 60 vCPUs (AMD EPYC).", "r²SCAN+rVV10 relaxation of a slab in our DFT code, 2 runs (160 to 250 atoms): 111 to 1,409 s each on 16 vCPUs (AMD EPYC).", "r²SCAN+rVV10 single point of a slab in our DFT code (250 atoms): 318 s on 60 vCPUs (AMD EPYC).", "r²SCAN+rVV10 relaxation of a slab in our DFT code (90 atoms): 270 s on 16 vCPUs (AMD EPYC).", "r²SCAN+rVV10 single point of a slab in our DFT code (90 atoms): 270 s on 16 vCPUs (AMD EPYC).", "r²SCAN+rVV10 single point of a slab in our DFT code (160 atoms): 303 s on 16 vCPUs (Intel Xeon)."]}